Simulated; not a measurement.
{"material": "Fd-3m ZnGa₂O₄(100) on P4mm PbTiO₃(210)", "family": "junctions of semiconductors and insulators", "design": {"substrate": "PbTiO3", "film": "ZnGa2O4", "fit": 1}, "method": "One abrupt interface between two stoichiometric slabs in vacuum, at 0 K, with the film strained to the substrate. Indices are on the axes of each space group's standard setting. Each crystal was relaxed beforehand in r²SCAN+rVV10 in VASP. The learned potential PET-MAD ranked its faces and endings, and with D3 chose the arrangement, and but for magnetic metals and some other magnets set the film's thinning and inner displacements and each slab's far face, which DFT holds as they are. r²SCAN+rVV10 in our DFT code (PAW, 480 eV, dipole correction) relaxed up to 6 Å on each side of the interface, and the same atoms of each slab alone, for up to three pairs of endings. The values are those of the pair with the highest work of separation less the cost of its two cuts, which is the potential's less what the bare slabs gain in DFT. That pair's bare film is then compared, by its shape, with a table, made once beforehand, of the substrates that this library's calculations relaxed for the same cut of its face. Here the most like of them lies clearly above the lowest in a cell that tiles this one, of those with no more paired anions. So the film is also started from that lowest slab, strained to fit, and relaxed and run in the same way as the search's. It ends 0.57 J/m² lower, so the work of separation, the film's bare levels and the dipole are that film's. The field that carries the film's band edges to the interface in the joined cell is still fitted with the search's own film. Band edges are those of the unstrained bulk crystals in HSE06, plus any spin–orbit shift, lined up by the atoms' potentials in each slab's middle, and followed to the interface along any field there. The spin–orbit shifts of PbTiO₃ are HSE06's own, on that build. They're how far the whole zone's edges move, against the mean potential, when the coupling is turned on. The spin–orbit shifts of ZnGa₂O₄ are from r²SCAN in VASP. For ZnGa₂O₄, VASP's first run ended with a residual of over 0.02 in its density, so the shifts are a second's, which left the kinetic energy's density unmixed.", "check_against_measurements": {"summary": "The valence offsets were compared with published measurements on 103 pairs, whatever face was measured, and the conduction offsets on 40, many of them derived from measured gaps. They were 0.91 and 0.93 eV off (root mean square). Half of the valence offsets were within 0.38 eV, but 19 missed by over 1 eV, and the worst by 3.9 eV. Sorted afterwards, those with a face that is said to be made neutral by a partly filled plane, or with a warning of a field, did no better than predicting no change, and those with a gap of over 6 eV were about 1.2 eV off. The work and the dipole are unchecked. About a fifth of the library was added after this comparison: most of its magnets, ordered alloys and semimetals, every crystal of over 24 atoms, and those with Pr, Nd or a noble gas.", "properties": {"valence offset": {"bar": "missed, with a mean error in a change of 0.92 eV, against a bar of 0.35 and 1.76 for predicting no change", "least_change_taken_as_resolved": "0.95 eV"}, "conduction offset": {"bar": "missed, with a mean error in a change of 0.70 eV, against a bar of 0.35 and 1.42 for predicting no change", "least_change_taken_as_resolved": "0.95 eV"}}}, "known_limit": "Our DFT code often warns that a k-mesh, which is shifted off Γ, lacks the crystal's symmetry. For 107 bulk crystals with that warning, the HSE06 gaps were within 0.1 eV of VASP's. Its effect on the slabs is untested.", "warnings": ["Nothing tests how far the two crystals would react in time, or whether this interface could be grown. Other faces, endings or oxygen contents can give very different values."], "caution": "Some of these results are doubtful; see the notes after them.", "substrate": {"formula": "PbTiO3", "space_group": "P4mm", "lattice_lengths_A": [3.895, 3.895, 4.133], "face": "(210)", "cells_in_the_ending": 1, "outer_planes_before_relaxing": "TiO₂, PbO at 0.9 Å, TiO₂ at 1.7 Å, PbO at 2.6 Å", "on_the_relaxed_bare_face": "each element's outermost atom lies at a depth of 0.0 Å for O, 0.6 Å for Ti and 1.2 Å for Pb", "hse06_gap_eV": 2.84, "r2scan_rvv10_gap_without_spin_orbit_coupling_eV": 2.0, "spin_orbit_coupling_included": true, "bare_ionisation_energy_eV": null, "bare_electron_affinity_eV": null}, "film": {"formula": "ZnGa2O4", "space_group": "Fd-3m", "lattice_lengths_A": [8.322, 8.322, 8.322], "face": "(100)", "cells_in_the_ending": 1, "outer_planes_before_relaxing": "GaO₂, Zn at 1.1 Å, Ga₂O₄ at 2.2 Å (the cut goes through a plane of Ga₂O₄, and leaves it partly filled, with GaO₂)", "on_the_relaxed_bare_face": "each element's outermost atom lies at a depth of 0.0 Å for O, 1.0 Å for Ga and 1.5 Å for Zn", "note": "The lattice lengths are the unstrained crystal's, and the bare levels the strained film's.", "hse06_gap_eV": 4.41, "r2scan_rvv10_gap_without_spin_orbit_coupling_eV": 3.2, "spin_orbit_coupling_included": true, "bare_ionisation_energy_eV": 8.81, "bare_electron_affinity_eV": 4.39}, "fit": "2 cells of ZnGa₂O₄(100) on 2 of PbTiO₃(210), with [010] along [001], in 72.0 Å² and 236 atoms; the film is strained by +4.7% and −0.7% in the plane and −2.3% along its normal", "values": {"valence_offset_eV": -1.57, "conduction_offset_eV": 0.0, "work_of_separation_J_per_m2": null, "shortest_distance_across_A": 1.82, "interface_dipole_eV": null, "alignment": "between types I and II, as the two conduction edges are nearly level"}, "standard_errors": {}, "definitions": {"valence_offset_eV": "The film's valence edge less the substrate's.", "conduction_offset_eV": "The film's conduction edge less the substrate's.", "work_of_separation_J_per_m2": "The energy to part the interface into two relaxed slabs, with the film still strained.", "shortest_distance_across_A": "The shortest distance between an atom of the substrate and one of the film.", "interface_dipole_eV": "How far joining raises the film's levels against the substrate's, from where a common vacuum level puts them."}, "search": ["PbTiO₃ ends, before relaxing and in one cell of its face, in TiO₂, PbO at 0.9 Å, TiO₂ at 1.7 Å, PbO at 2.6 Å", "ZnGa₂O₄ ends, before relaxing and in one cell of its face, in GaO₂, Zn at 1.1 Å, Ga₂O₄ at 2.2 Å (the cut goes through a plane of Ga₂O₄, and leaves it partly filled, with GaO₂)"], "other_endings": null, "bonding": "shortest distance across 1.82 Å (Ga–O, the film's atom first); contacts within 1.17 times their covalent radii and 0.7 Å of both atoms' shortest: Ga–O 2.8 per nm² at 1.82–1.85 Å, Zn–O 2.8 per nm² at 1.96–2.13 Å, O–Ti 4.2 per nm² at 1.99–2.15 Å, O–Pb 1.4 per nm² at 2.45 Å", "structure": {"cell_A": [[8.266, 0.0, 0.0], [0.0, 8.71, 0.0], [0.0, 0.0, 51.84]], "symbols": "Pb O Ti O O Pb O Ti O O Pb O Ti O O Pb O Ti O O Pb O Ti O O Pb O Ti O O Pb O Ti O O Pb O Ti O O Pb O Ti O O Pb O Ti O O Pb O Ti O O Pb O Ti O O Pb O Ti O O Pb O Ti O O Pb O Ti O O Pb O Ti O O Pb O Ti O O Pb O Ti O O Pb O Ti O O Pb O Ti O O Pb O Ti O O Pb O Ti O O O Ga O Zn O O Ga Ga O O Zn O O Ga Ga O O Zn O O Ga Ga O O Zn O O Ga Ga O O Zn O O Ga Ga O O Zn O O Ga Ga O O Zn O O Ga Ga O O Zn O O Ga Ga O O Zn O Ga O O Ga O Zn O O Ga Ga O O Zn O O Ga Ga O O Zn O O Ga Ga O O Zn O O Ga Ga O O Zn O O Ga Ga O O Zn O O Ga Ga O O Zn O O Ga Ga O O Zn O O Ga Ga O O Zn O Ga O", "substrate_atoms": 110, "positions_from_the_learned_potential_A": [[0.23, 5.2, 7.14], [2.49, 1.32, 6.74], [2.19, 2.6, 7.9], [0.37, 2.9, 7.78], [2.54, 7.06, 7.75], [8.12, 0.12, 7.93], [2.48, 4.51, 8.25], [2.27, 6.26, 9.36], [0.43, 6.03, 9.32], [2.52, 1.75, 9.49], [0.05, 3.52, 10.47], [2.51, 7.82, 10.39], [2.2, 0.83, 11.19], [0.45, 0.87, 11.24], [2.56, 5.17, 11.16], [0.02, 6.97, 12.06], [2.54, 2.61, 12.06], [2.23, 4.36, 12.93], [0.44, 4.36, 12.93], [2.54, 8.71, 12.93], [0.02, 1.74, 13.8], [2.54, 6.1, 13.8], [2.23, 7.84, 14.67], [0.44, 7.84, 14.67], [2.54, 3.48, 14.67], [0.02, 5.23, 15.54], [2.54, 0.87, 15.54], [2.23, 2.61, 16.41], [0.44, 2.61, 16.41], [2.54, 6.97, 16.41], [0.02, 0.0, 17.29], [2.54, 4.36, 17.29], [2.23, 6.1, 18.16], [0.44, 6.1, 18.16], [2.54, 1.74, 18.16], [0.02, 3.48, 19.03], [2.54, 7.84, 19.03], [2.23, 0.87, 19.9], [0.44, 0.87, 19.9], [2.54, 5.23, 19.9], [8.26, 6.94, 20.79], [2.54, 2.62, 20.79], [2.26, 4.39, 21.67], [0.5, 4.35, 21.7], [2.51, 0.02, 21.59], [0.12, 1.6, 22.3], [2.57, 6.09, 22.54], [2.22, 7.87, 23.56], [0.43, 7.82, 23.38], [2.74, 3.52, 23.47], [8.25, 5.48, 24.27], [2.34, 0.99, 24.09], [2.24, 2.56, 25.02], [0.48, 2.93, 25.16], [2.5, 6.99, 25.14], [4.36, 5.2, 7.14], [6.62, 1.32, 6.74], [6.32, 2.6, 7.9], [4.5, 2.9, 7.78], [6.67, 7.06, 7.75], [3.99, 0.12, 7.93], [6.61, 4.51, 8.25], [6.4, 6.26, 9.36], [4.56, 6.03, 9.32], [6.65, 1.75, 9.49], [4.18, 3.52, 10.47], [6.64, 7.82, 10.39], [6.34, 0.83, 11.19], [4.58, 0.87, 11.24], [6.69, 5.17, 11.16], [4.15, 6.97, 12.06], [6.68, 2.61, 12.06], [6.36, 4.36, 12.93], [4.58, 4.36, 12.93], [6.68, 8.71, 12.93], [4.15, 1.74, 13.8], [6.68, 6.1, 13.8], [6.36, 7.84, 14.67], [4.58, 7.84, 14.67], [6.68, 3.48, 14.67], [4.15, 5.23, 15.54], [6.68, 0.87, 15.54], [6.36, 2.61, 16.41], [4.58, 2.61, 16.41], [6.68, 6.97, 16.41], [4.15, 0.0, 17.29], [6.68, 4.36, 17.29], [6.36, 6.1, 18.16], [4.58, 6.1, 18.16], [6.68, 1.74, 18.16], [4.15, 3.48, 19.03], [6.68, 7.84, 19.03], [6.36, 0.87, 19.9], [4.58, 0.87, 19.9], [6.68, 5.23, 19.9], [4.11, 7.0, 20.8], [6.7, 2.61, 20.81], [6.36, 4.35, 21.72], [4.6, 4.35, 21.63], [6.73, 8.69, 21.56], [4.15, 1.69, 22.43], [6.63, 6.15, 22.49], [6.24, 7.91, 23.37], [4.47, 7.9, 23.23], [6.66, 3.61, 23.52], [4.17, 5.45, 24.28], [6.48, 1.03, 23.92], [6.95, 2.39, 25.02], [5.88, 3.28, 26.27], [6.46, 7.21, 25.07], [5.13, 1.59, 45.1], [3.52, 1.2, 44.63], [1.8, 0.92, 44.71], [6.14, 2.08, 43.62], [5.62, 7.63, 42.79], [3.42, 1.46, 42.7], [1.33, 1.3, 42.91], [7.46, 7.78, 42.51], [5.29, 3.56, 42.62], [7.59, 1.14, 42.73], [4.54, 0.14, 41.69], [7.63, 8.01, 40.64], [1.26, 1.17, 40.82], [7.58, 1.34, 40.69], [5.5, 3.52, 40.68], [7.48, 3.35, 40.63], [5.61, 1.44, 40.62], [6.49, 6.71, 39.66], [5.59, 3.36, 38.73], [7.48, 1.45, 38.73], [5.5, 1.32, 38.66], [7.57, 3.49, 38.66], [5.42, 7.98, 38.59], [3.53, 1.18, 38.59], [0.34, 0.23, 37.64], [7.66, 3.62, 36.69], [5.41, 1.18, 36.69], [3.44, 1.31, 36.62], [5.5, 7.85, 36.63], [7.48, 7.72, 36.56], [1.46, 1.45, 36.56], [6.54, 2.4, 35.61], [5.59, 7.71, 34.66], [3.35, 1.45, 34.66], [1.37, 1.32, 34.59], [7.57, 7.85, 34.59], [5.42, 3.63, 34.53], [7.66, 1.18, 34.52], [4.47, 0.23, 33.58], [7.66, 7.98, 32.63], [1.28, 1.18, 32.63], [7.57, 1.31, 32.56], [5.5, 3.49, 32.56], [7.48, 3.36, 32.49], [5.6, 1.45, 32.49], [6.58, 6.72, 31.57], [5.63, 3.38, 30.59], [7.45, 1.46, 30.56], [5.45, 1.31, 30.52], [7.59, 3.52, 30.56], [5.41, 7.95, 30.54], [3.51, 1.13, 30.44], [0.36, 0.26, 29.5], [7.8, 3.58, 28.55], [5.35, 1.12, 28.55], [3.35, 1.09, 28.34], [5.46, 7.67, 28.67], [7.35, 7.82, 28.37], [1.51, 1.52, 28.5], [6.85, 2.09, 27.82], [3.34, 1.79, 26.44], [4.18, 3.4, 26.91], [7.45, 0.99, 26.33], [1.0, 5.94, 45.1], [7.65, 5.55, 44.63], [5.93, 5.27, 44.71], [2.01, 6.44, 43.62], [1.49, 3.27, 42.79], [7.56, 5.82, 42.7], [5.46, 5.66, 42.91], [3.32, 3.43, 42.51], [1.15, 7.92, 42.62], [3.46, 5.49, 42.73], [0.41, 4.5, 41.69], [3.5, 3.65, 40.64], [5.39, 5.53, 40.82], [3.45, 5.7, 40.69], [1.36, 7.87, 40.68], [3.34, 7.71, 40.63], [1.47, 5.8, 40.62], [2.35, 2.36, 39.66], [1.46, 7.71, 38.73], [3.35, 5.81, 38.73], [1.37, 5.67, 38.66], [3.44, 7.85, 38.66], [1.28, 3.63, 38.59], [7.66, 5.53, 38.59], [4.47, 4.58, 37.64], [3.53, 7.98, 36.69], [1.28, 5.54, 36.69], [7.57, 5.67, 36.62], [1.37, 3.49, 36.63], [3.34, 3.36, 36.56], [5.6, 5.8, 36.56], [2.4, 6.76, 35.61], [1.46, 3.36, 34.66], [7.48, 5.81, 34.66], [5.5, 5.67, 34.59], [3.44, 3.49, 34.59], [1.28, 7.98, 34.53], [3.53, 5.53, 34.52], [0.34, 4.58, 33.58], [3.53, 3.62, 32.63], [5.41, 5.54, 32.63], [3.44, 5.67, 32.56], [1.37, 7.85, 32.56], [3.34, 7.72, 32.49], [1.46, 5.8, 32.49], [2.46, 2.35, 31.58], [1.44, 7.71, 30.57], [3.37, 5.84, 30.61], [1.39, 5.68, 30.52], [3.41, 7.86, 30.53], [1.3, 3.62, 30.61], [7.69, 5.55, 30.37], [4.61, 4.72, 29.6], [3.57, 7.9, 28.49], [1.43, 5.34, 28.58], [7.62, 5.6, 28.36], [1.54, 3.39, 28.74], [3.5, 3.39, 28.62], [5.69, 5.79, 28.32], [2.06, 6.07, 26.85], [0.06, 6.22, 26.62], [7.48, 7.89, 26.46], [2.91, 4.38, 26.01]], "relaxed_positions_A": [[0.23, 5.2, 7.14], [2.49, 1.32, 6.74], [2.19, 2.6, 7.9], [0.37, 2.9, 7.78], [2.54, 7.06, 7.75], [8.12, 0.12, 7.93], [2.48, 4.51, 8.25], [2.27, 6.26, 9.36], [0.43, 6.03, 9.32], [2.52, 1.75, 9.49], [0.05, 3.52, 10.47], [2.51, 7.82, 10.39], [2.2, 0.83, 11.19], [0.45, 0.87, 11.24], [2.56, 5.17, 11.16], [0.02, 6.97, 12.06], [2.54, 2.61, 12.06], [2.23, 4.36, 12.93], [0.44, 4.36, 12.93], [2.54, 8.71, 12.93], [0.02, 1.74, 13.8], [2.54, 6.1, 13.8], [2.23, 7.84, 14.67], [0.44, 7.84, 14.67], [2.54, 3.48, 14.67], [0.02, 5.23, 15.54], [2.54, 0.87, 15.54], [2.23, 2.61, 16.41], [0.44, 2.61, 16.41], [2.54, 6.97, 16.41], [0.02, 0.0, 17.29], [2.54, 4.36, 17.29], [2.23, 6.1, 18.16], [0.44, 6.1, 18.16], [2.54, 1.74, 18.16], [0.02, 3.48, 19.03], [2.54, 7.84, 19.03], [2.23, 0.87, 19.9], [0.44, 0.87, 19.9], [2.54, 5.23, 19.9], [8.26, 6.95, 20.77], [2.53, 2.62, 20.8], [2.26, 4.39, 21.66], [0.49, 4.35, 21.71], [2.5, 0.02, 21.6], [0.14, 1.6, 22.29], [2.56, 6.09, 22.54], [2.21, 7.87, 23.55], [0.42, 7.83, 23.39], [2.72, 3.52, 23.48], [8.26, 5.45, 24.23], [2.33, 0.99, 24.11], [2.23, 2.57, 25.02], [0.47, 2.96, 25.16], [2.51, 6.99, 25.14], [4.36, 5.2, 7.14], [6.62, 1.32, 6.74], [6.32, 2.6, 7.9], [4.5, 2.9, 7.78], [6.67, 7.06, 7.75], [3.99, 0.12, 7.93], [6.61, 4.51, 8.25], [6.4, 6.26, 9.36], [4.56, 6.03, 9.32], [6.65, 1.75, 9.49], [4.18, 3.52, 10.47], [6.64, 7.82, 10.39], [6.34, 0.83, 11.19], [4.58, 0.87, 11.24], [6.69, 5.17, 11.16], [4.15, 6.97, 12.06], [6.68, 2.61, 12.06], [6.36, 4.36, 12.93], [4.58, 4.36, 12.93], [6.68, 8.71, 12.93], [4.15, 1.74, 13.8], [6.68, 6.1, 13.8], [6.36, 7.84, 14.67], [4.58, 7.84, 14.67], [6.68, 3.48, 14.67], [4.15, 5.23, 15.54], [6.68, 0.87, 15.54], [6.36, 2.61, 16.41], [4.58, 2.61, 16.41], [6.68, 6.97, 16.41], [4.15, 0.0, 17.29], [6.68, 4.36, 17.29], [6.36, 6.1, 18.16], [4.58, 6.1, 18.16], [6.68, 1.74, 18.16], [4.15, 3.48, 19.03], [6.68, 7.84, 19.03], [6.36, 0.87, 19.9], [4.58, 0.87, 19.9], [6.68, 5.23, 19.9], [4.11, 7.0, 20.78], [6.69, 2.61, 20.82], [6.36, 4.36, 21.69], [4.6, 4.35, 21.64], [6.73, 8.7, 21.56], [4.15, 1.69, 22.43], [6.63, 6.14, 22.49], [6.25, 7.9, 23.37], [4.48, 7.88, 23.23], [6.65, 3.61, 23.52], [4.17, 5.47, 24.25], [6.44, 1.03, 23.93], [6.94, 2.4, 24.99], [5.89, 3.26, 26.29], [6.45, 7.21, 25.07], [5.15, 1.59, 45.1], [3.54, 1.21, 44.62], [1.82, 0.92, 44.7], [6.16, 2.09, 43.61], [5.64, 7.63, 42.79], [3.44, 1.47, 42.69], [1.35, 1.31, 42.9], [7.48, 7.79, 42.5], [5.31, 3.57, 42.61], [7.61, 1.14, 42.72], [4.56, 0.15, 41.69], [7.65, 8.01, 40.63], [1.28, 1.18, 40.81], [7.6, 1.35, 40.68], [5.52, 3.52, 40.67], [7.5, 3.36, 40.62], [5.63, 1.45, 40.61], [6.51, 6.72, 39.66], [5.61, 3.36, 38.72], [7.5, 1.46, 38.72], [5.52, 1.32, 38.65], [7.59, 3.5, 38.65], [5.44, 7.99, 38.59], [3.55, 1.18, 38.58], [0.36, 0.23, 37.64], [7.68, 3.63, 36.69], [5.43, 1.19, 36.69], [3.46, 1.32, 36.62], [5.52, 7.85, 36.62], [7.5, 7.72, 36.55], [1.48, 1.45, 36.55], [6.56, 2.41, 35.6], [5.61, 7.72, 34.65], [3.37, 1.46, 34.65], [1.39, 1.32, 34.59], [7.59, 7.85, 34.59], [5.44, 3.64, 34.52], [7.68, 1.18, 34.52], [4.49, 0.23, 33.57], [7.68, 7.98, 32.62], [1.3, 1.19, 32.62], [7.59, 1.32, 32.55], [5.52, 3.5, 32.55], [7.5, 3.37, 32.49], [5.62, 1.45, 32.48], [6.6, 6.73, 31.55], [5.65, 3.38, 30.59], [7.48, 1.46, 30.57], [5.48, 1.32, 30.51], [7.61, 3.52, 30.54], [5.43, 7.96, 30.54], [3.54, 1.13, 30.44], [0.37, 0.26, 29.48], [7.81, 3.59, 28.55], [5.38, 1.12, 28.55], [3.37, 1.1, 28.31], [5.5, 7.69, 28.67], [7.38, 7.82, 28.36], [1.53, 1.52, 28.51], [6.86, 2.1, 27.78], [3.36, 1.78, 26.45], [4.18, 3.4, 26.9], [7.49, 0.99, 26.31], [1.02, 5.95, 45.1], [7.67, 5.56, 44.62], [5.95, 5.28, 44.7], [2.03, 6.44, 43.61], [1.51, 3.28, 42.79], [7.58, 5.82, 42.69], [5.48, 5.66, 42.9], [3.34, 3.44, 42.5], [1.17, 7.92, 42.61], [3.48, 5.5, 42.72], [0.43, 4.5, 41.69], [3.52, 3.66, 40.63], [5.41, 5.53, 40.81], [3.47, 5.7, 40.68], [1.38, 7.88, 40.67], [3.36, 7.71, 40.62], [1.49, 5.8, 40.61], [2.37, 2.36, 39.66], [1.48, 7.72, 38.72], [3.37, 5.81, 38.72], [1.39, 5.68, 38.65], [3.46, 7.85, 38.65], [1.3, 3.64, 38.59], [7.68, 5.54, 38.58], [4.49, 4.59, 37.64], [3.55, 7.98, 36.69], [1.3, 5.54, 36.69], [7.59, 5.68, 36.62], [1.39, 3.5, 36.62], [3.36, 3.37, 36.55], [5.62, 5.81, 36.55], [2.42, 6.76, 35.6], [1.48, 3.36, 34.65], [7.5, 5.81, 34.65], [5.52, 5.68, 34.59], [3.46, 3.5, 34.59], [1.3, 7.99, 34.52], [3.55, 5.54, 34.52], [0.36, 4.59, 33.57], [3.55, 3.63, 32.62], [5.43, 5.54, 32.62], [3.46, 5.68, 32.55], [1.39, 7.85, 32.55], [3.36, 7.72, 32.49], [1.48, 5.81, 32.48], [2.48, 2.35, 31.56], [1.46, 7.71, 30.56], [3.39, 5.84, 30.61], [1.41, 5.69, 30.51], [3.43, 7.87, 30.51], [1.32, 3.63, 30.6], [7.71, 5.55, 30.37], [4.62, 4.72, 29.59], [3.59, 7.9, 28.5], [1.45, 5.36, 28.58], [7.64, 5.6, 28.35], [1.56, 3.4, 28.73], [3.52, 3.39, 28.61], [5.71, 5.8, 28.35], [2.05, 6.06, 26.81], [0.06, 6.2, 26.62], [7.5, 7.89, 26.43], [2.88, 4.36, 26.02]], "largest_force_eV_per_A": 0.033}, "notes_on_the_results": {"warnings": ["ZnGa₂O₄'s bare levels, and so the dipole, are those of its partly filled plane, and may be far from a real surface's. So may the line-up, where the crystals hardly bond.", "The joined cell has rearranged, moving an atom of O in PbTiO₃ by 1.9 Å and an atom of O in ZnGa₂O₄ by 1.4 Å, and another search could end elsewhere.", "Alone, the slab of ZnGa₂O₄ has rearranged, moving an atom of O by 2.9 Å. Its bare levels are that slab's, and the work is measured against it.", "The joined cell is the search's own, and wasn't started again from the lower bare film, so it may not be the lowest. A lower one would have a higher work, and could have another line-up and dipole.", "The comparison with measurements had each search's own bare slabs and joined cell, so it doesn't test a work that is found this way.", "The comparison with measurements had no search of the whole zone, and took every spin–orbit shift from r²SCAN, so it doesn't test how the edges of PbTiO₃ are found here."], "why_null": "Values of bare_ionisation_energy_eV, bare_electron_affinity_eV, work_of_separation_J_per_m2, interface_dipole_eV and other_endings that aren't known to be sound are left out."}, "run_times": ["structure search with the learned potential PET-MAD and D3 (236 atoms): 1,351 s on 16 vCPUs (Intel Xeon).", "r²SCAN+rVV10 potentials and edges of a bulk crystal in our DFT code, 2 runs (5 to 14 atoms): 4 s each on 16 vCPUs (AMD EPYC).", "HSE06 band edges of a bulk crystal in our DFT code, 2 runs (5 to 14 atoms): 10 to 18 s each on 16 vCPUs (AMD EPYC, Intel Xeon).", "r²SCAN+rVV10 relaxation of a slab in our DFT code, 8 runs (110 to 236 atoms): 59 to 1,919 s each on 16 vCPUs (AMD EPYC).", "r²SCAN+rVV10 single point of a slab in our DFT code, 3 runs (236 atoms): 410 to 491 s each on 60 vCPUs (AMD EPYC, Intel Xeon).", "r²SCAN+rVV10 single point of a slab in our DFT code, 4 runs (110 to 126 atoms): 104 to 179 s each on 16 vCPUs (AMD EPYC).", "r²SCAN+rVV10 relaxation of the film that starts from the table's slab in our DFT code (126 atoms): 113 s on 16 vCPUs (Intel Xeon).", "r²SCAN+rVV10 single point of the film that starts from the table's slab in our DFT code (126 atoms): 133 s on 16 vCPUs (Intel Xeon).", "HSE06 band edges of PbTiO₃, at listed points and over the zone, in our DFT code (5 atoms): 12 s on 16 vCPUs (AMD EPYC).", "HSE06 band edges of PbTiO₃ over the zone, without and with spin–orbit coupling, each started from r²SCAN, in our DFT code (5 atoms): 39 s on 16 vCPUs (Intel Xeon).", "HSE06 band edges of ZnGa₂O₄, at listed points and over the zone, in our DFT code (14 atoms): 19 s on 16 vCPUs (AMD EPYC)."]}